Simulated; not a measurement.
{"formula": "Ta2Ni9Au", "space_group": "P4/mmm", "property": "Bader charges", "method": {"name": "r²SCAN, with Bader's analysis of the density", "program": "our DFT code", "known_error": "In our tests on over 100 crystals, our DFT code's and VASP's mean charges of an element differed by 0.01 e in the median, and by about 0.3 e at most, in perchlorates, where our DFT code's match a calculation with all the electrons."}, "notes": ["Sites are numbered by element in the order of the structure's list, and are given only where an element's atoms differ by 0.05 e or more.", "A Bader charge is not an oxidation state: in a salt it's usually smaller, and in an alloy it also counts how the atoms share the space.", "Our own script averages the atoms' charges, and gives any maximum of the density on a bond between two like atoms of a non-metal or metalloid to those atoms.", "Electrons between the atoms, as in an electride, count as an atom's unless the density has a maximum there.", "The values leave out spin–orbit coupling."], "caution": "The crystal's structure or ground state is in some doubt; see the notes after the results.", "structure": {"cell": {"a": 3.638, "c": 10.949}, "sites": [["Ta", "2g", 0, 0, 0.3294], ["Ni", "1c", 0.5, 0.5, 0], ["Ni", "2e", 0, 0.5, 0.5], ["Ni", "2h", 0.5, 0.5, 0.3377], ["Ni", "4i", 0, 0.5, 0.1739], ["Au", "1a", 0, 0, 0]], "relaxed_in": "r²SCAN", "starting_structure": "a guess, made by putting other elements into a known structure and scaling its cell"}, "values": {"mean_charges_e": {"Ta": 1.36, "Ni": -0.24, "Au": -0.56}, "charges_of_unlike_sites_e": {"Ni1": 0.17, "Ni2": -0.42, "Ni3": -0.4, "Ni4": -0.17}, "mean_basin_volumes_Å3": {"Ta": 12.3, "Ni": 11.5, "Au": 17.1}}, "ground_state": {"method": "r²SCAN", "program": "our DFT code", "energy_above_hull_meV_per_atom": 32, "magnetic_order": "ferromagnetic", "kind_of_order_is_decided_in_this_method": false}, "notes_on_the_results": {"notes": ["The remaining notes are on the crystal's structure and ground state.", "The magnetic order is undecided, since the lowest states are too close to rank with confidence. DFT often gives a metal weak moments that the real one lacks, so this one's may not be real."]}, "run_times": {"this_property": ["Our DFT code, r²SCAN single point with Bader charges (12 atoms, 784 k-points, spin-polarised): 46 s on 16 vCPUs (AMD EPYC)."]}}